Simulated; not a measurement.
{"material": "amorphous Al₄₆Si₄₃Y₆Sr₅ oxide", "family": "silicate, aluminate and oxynitride glasses", "design": {"Al": 46, "Mg": 0, "Sr": 5, "La": 0, "Y": 6, "Sc": 0, "Ta": 0, "Ti": 0, "nitrogen": 0}, "nominal_atomic_percent": {"Al": 17.1, "Si": 15.98, "Y": 2.23, "Sr": 1.86, "O": 62.83}, "method": "One small cell of this glass, which a learned potential quenched from the melt. r²SCAN in the DFT code relaxed the atoms without spin, in a cell whose volume the potential had set, and HSE06 was run on the result. A gap lies between a cell's highest filled and lowest empty levels at Γ, so tail and defect states count. The formation energy is from the elements' crystals and O₂ and N₂ molecules, with no correction. The quench is many orders of magnitude faster than any real melt's, and the glass has no hydrogen or pores, so a deposited film may be denser or lighter. This composition may crystallise or unmix when it is really melted.", "check_against_measurements": "None of these values has been checked against measurements.", "atoms_in_the_cell": {"Al": 14, "O": 51, "Si": 13, "Sr": 1, "Y": 2}, "shows_crystalline_order": false, "formation_energy_ev_per_atom": -3.077, "r2scan_gap_ev": 4.064, "hse06_gap_ev": 5.173, "relaxation": {"converged": true, "steps": 9, "energy_change_ev": -0.112, "largest_force_left_ev_per_angstrom": 0.04}, "structure_from_the_learned_potential": {"cubic_cell_side_angstrom": 10.294, "positions_angstrom": {"Al": [[8.568, 9.033, 5.96], [5.409, 9.383, 8.254], [10.158, 7.208, 4.25], [0.405, 5.694, 6.759], [3.437, 5.689, 0.157], [1.368, 9.598, 5.747], [2.663, 6.946, 4.768], [3.793, 4.29, 7.863], [7.197, 0.519, 3.301], [6.356, 5.94, 10.179], [5.636, 3.234, 0.002], [4.804, 3.328, 5.009], [4.481, 8.421, 0.548], [1.553, 7.625, 1.723]], "O": [[4.201, 4.368, 6.241], [1.639, 0.32, 10.056], [8.507, 1.677, 3.434], [5.361, 7.956, 7.198], [7.999, 7.764, 6.971], [5.143, 0.628, 7.522], [5.048, 1.884, 0.798], [4.991, 4.871, 0.44], [0.311, 1.8, 8.343], [2.704, 8.477, 5.662], [5.862, 4.393, 3.975], [7.302, 3.633, 0.193], [6.746, 5.985, 8.466], [1.283, 9.299, 1.934], [9.195, 3.794, 2.096], [6.156, 2.561, 6.036], [7.036, 9.533, 9.013], [1.604, 0.518, 4.565], [5.588, 1.152, 3.224], [6.498, 6.008, 5.789], [7.346, 1.783, 8.39], [1.655, 2.366, 6.211], [0.218, 7.16, 0.573], [0.722, 6.44, 8.402], [7.511, 9.357, 4.521], [1.44, 7.016, 3.428], [0.613, 2.844, 3.855], [2.877, 1.204, 2.012], [7.453, 9.411, 2.108], [3.378, 2.597, 4.277], [1.257, 9.68, 7.578], [9.668, 5.977, 5.352], [10.199, 4.055, 7.087], [6.009, 7.589, 0.343], [10.174, 8.685, 5.292], [5.156, 3.156, 8.534], [2.275, 3.601, 8.368], [1.98, 6.121, 6.151], [3.191, 7.259, 1.004], [1.824, 5.165, 0.373], [4.607, 9.663, 1.672], [9.712, 4.68, 9.938], [9.41, 10.112, 9.317], [3.708, 5.87, 8.716], [0.247, 1.441, 1.657], [4.18, 6.458, 4.222], [7.89, 5.983, 0.836], [6.487, 7.06, 3.403], [4.022, 8.916, 9.215], [8.997, 7.592, 3.012], [8.581, 0.183, 6.862]], "Si": [[8.1, 0.329, 8.378], [5.925, 2.021, 7.547], [0.654, 0.305, 8.797], [0.556, 5.83, 9.925], [5.681, 5.968, 4.344], [6.632, 6.913, 7.149], [1.561, 0.478, 1.398], [8.544, 4.468, 0.747], [4.52, 0.934, 1.973], [1.899, 2.095, 4.646], [1.049, 2.998, 7.543], [7.558, 8.233, 3.281], [9.808, 2.39, 2.726]], "Sr": [[8.233, 3.903, 5.239]], "Y": [[2.844, 7.662, 7.733], [8.255, 8.241, 0.359]]}}, "structure_relaxed_by_dft": {"cubic_cell_side_angstrom": 10.294, "positions_angstrom": {"Al": [[8.582, 9.059, 5.953], [5.364, 9.412, 8.269], [10.18, 7.195, 4.293], [0.429, 5.68, 6.768], [3.415, 5.644, 0.163], [1.387, 9.626, 5.738], [2.69, 6.978, 4.794], [3.779, 4.327, 7.837], [7.216, 0.499, 3.273], [6.342, 5.894, 10.174], [5.617, 3.194, 10.273], [4.786, 3.366, 5.007], [4.466, 8.395, 0.552], [1.56, 7.605, 1.745]], "O": [[4.175, 4.41, 6.217], [1.629, 0.278, 10.061], [8.528, 1.651, 3.419], [5.353, 7.973, 7.241], [7.994, 7.808, 6.975], [5.117, 0.645, 7.518], [5.084, 1.77, 0.695], [4.978, 4.83, 0.444], [0.31, 1.823, 8.364], [2.727, 8.51, 5.693], [5.874, 4.414, 3.994], [7.281, 3.64, 0.165], [6.788, 6.019, 8.478], [1.35, 9.289, 1.961], [9.198, 3.758, 2.055], [6.127, 2.578, 6.032], [7.016, 9.557, 9.005], [1.596, 0.529, 4.531], [5.62, 1.153, 3.163], [6.483, 6.054, 5.81], [7.321, 1.799, 8.382], [1.697, 2.342, 6.225], [0.218, 7.152, 0.574], [0.737, 6.42, 8.419], [7.53, 9.357, 4.497], [1.453, 7.015, 3.462], [0.61, 2.858, 3.863], [2.914, 1.2, 1.972], [7.476, 9.36, 2.082], [3.376, 2.623, 4.266], [1.233, 9.703, 7.577], [9.659, 5.969, 5.389], [10.212, 4.038, 7.073], [5.999, 7.562, 0.304], [10.192, 8.688, 5.317], [5.136, 3.18, 8.512], [2.269, 3.64, 8.36], [1.984, 6.16, 6.172], [3.185, 7.224, 0.996], [1.803, 5.127, 0.403], [4.623, 9.603, 1.707], [9.686, 4.691, 9.911], [9.384, 10.138, 9.299], [3.707, 5.881, 8.73], [0.267, 1.417, 1.669], [4.192, 6.487, 4.213], [7.872, 5.968, 0.851], [6.508, 7.046, 3.403], [3.997, 8.935, 9.243], [9.021, 7.561, 3.058], [8.554, 0.221, 6.841]], "Si": [[8.076, 0.351, 8.362], [5.899, 2.037, 7.54], [0.645, 0.32, 8.801], [0.561, 5.81, 9.938], [5.682, 5.984, 4.365], [6.631, 6.956, 7.166], [1.584, 0.468, 1.403], [8.536, 4.456, 0.727], [4.545, 0.889, 1.933], [1.905, 2.104, 4.643], [1.068, 2.994, 7.539], [7.582, 8.21, 3.282], [9.827, 2.382, 2.73]], "Sr": [[8.215, 3.927, 5.347]], "Y": [[2.801, 7.675, 7.767], [8.198, 8.232, 0.288]]}}, "run_times": ["a learned potential's quench at 7 K/ps in LAMMPS, 4 melts to a run, 4 runs (398 to 403 atoms): 3,331 to 3,599 s each on 4 vCPUs (AMD EPYC).", "a learned potential's quench of 6 small cells in LAMMPS (81 atoms): 350 s on 4 vCPUs (AMD EPYC).", "r²SCAN relaxation, 6 runs (78 to 83 atoms): 27 to 98 s each on 16 vCPUs (Intel Xeon).", "r²SCAN single point, 6 runs (78 to 83 atoms): 8 to 26 s each on 16 vCPUs (Intel Xeon).", "HSE06 single point, 6 runs (78 to 83 atoms): 15 to 53 s each on 16 vCPUs (AMD EPYC, Intel Xeon)."]}